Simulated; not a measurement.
{"material": "P2/c MgWO₄(110) on P-4m2 InGaAs₂(100) [zincblende (110)]", "family": "junctions of semiconductors and insulators", "design": {"substrate": "InGaAs2", "film": "MgWO4", "fit": 1}, "method": "One abrupt interface between two stoichiometric slabs in vacuum, at 0 K, with the film strained to the substrate. Indices are on the axes of each space group's standard setting. Each crystal was relaxed beforehand in r²SCAN+rVV10 in VASP. The learned potential PET-MAD ranked its faces and endings, and with D3 chose the arrangement, and but for magnetic metals and some other magnets set the film's thinning and inner displacements and each slab's far face, which DFT holds as they are. r²SCAN+rVV10 in our DFT code (PAW, 480 eV, dipole correction) relaxed up to 6 Å on each side of the interface, and the same atoms of each slab alone, for up to three pairs of endings. The values are those of the pair with the highest work of separation less the cost of its two cuts, which is the potential's less what the bare slabs gain in DFT. Band edges are those of the unstrained bulk crystals in HSE06, plus any spin–orbit shift from r²SCAN in VASP, lined up by the atoms' potentials in each slab's middle, and followed to the interface along any field there.", "check_against_measurements": {"summary": "The valence offsets were compared with published measurements on 103 pairs, whatever face was measured, and the conduction offsets on 40, many of them derived from measured gaps. They were 0.91 and 0.93 eV off (root mean square). Half of the valence offsets were within 0.38 eV, but 19 missed by over 1 eV, and the worst by 3.9 eV. Sorted afterwards, those with a face that is said to be made neutral by a partly filled plane, or with a warning of a field, did no better than predicting no change, and those with a gap of over 6 eV were about 1.2 eV off. The work and the dipole are unchecked. About a fifth of the library was added after this comparison: most of its magnets, ordered alloys and semimetals, every crystal of over 24 atoms, and those with Pr, Nd or a noble gas.", "properties": {"valence offset": {"bar": "missed, with a mean error in a change of 0.92 eV, against a bar of 0.35 and 1.76 for predicting no change", "least_change_taken_as_resolved": "0.95 eV"}, "conduction offset": {"bar": "missed, with a mean error in a change of 0.70 eV, against a bar of 0.35 and 1.42 for predicting no change", "least_change_taken_as_resolved": "0.95 eV"}}}, "warnings": ["Under this face, InGaAs₂'s ordered cell has planes with unlike shares of In and Ga, where a random alloy's are alike. So its bare levels and the values belong to this ordering and ending, and needn't be the alloy's.", "InGaAs₂ is a small ordered cell, which stands for a crystal whose mixed atoms are usually disordered. Its gap and band edges may differ from a random one's by a few tenths of an eV.", "Nothing tests how far the two crystals would react in time, or whether this interface could be grown. Other faces, endings or oxygen contents can give very different values."], "caution": "Some of these results are doubtful; see the notes after them.", "substrate": {"formula": "InGaAs2", "space_group": "P-4m2", "lattice_lengths_A": [4.129, 4.129, 5.929], "face": "(100)", "cells_in_the_ending": 1, "outer_planes_before_relaxing": "InAs, GaAs at 2.1 Å", "on_the_relaxed_bare_face": "each element's outermost atom lies at a depth of 0.0 Å for As, 0.6 Å for In and 2.2 Å for Ga", "hse06_gap_eV": 0.56, "r2scan_rvv10_gap_without_spin_orbit_coupling_eV": 0.33, "spin_orbit_coupling_included": true, "bare_ionisation_energy_eV": 4.94, "bare_electron_affinity_eV": 4.38}, "film": {"formula": "MgWO4", "space_group": "P2/c", "lattice_lengths_A": [4.658, 5.651, 4.908], "face": "(110)", "cells_in_the_ending": 1, "outer_planes_before_relaxing": "MgWO₂, O₂ at 0.8 Å, O₂ at 2.0 Å, MgWO₂ at 2.7 Å", "on_the_relaxed_bare_face": "each element's outermost atom lies at a depth of 0.0 Å for O, 0.7 Å for Mg and 0.8 Å for W", "note": "The lattice lengths are the unstrained crystal's, and the bare levels the strained film's.", "hse06_gap_eV": 4.81, "r2scan_rvv10_gap_without_spin_orbit_coupling_eV": 3.78, "spin_orbit_coupling_included": true, "bare_ionisation_energy_eV": 8.37, "bare_electron_affinity_eV": 3.55}, "fit": "2 cells of MgWO₄(110) on 3 of InGaAs₂(100), with [1-10] along [011], in 73.4 Å² and 216 atoms; the film is strained by +3.6% and −1.4% in the plane and −0.4% along its normal", "values": {"valence_offset_eV": -3.48, "conduction_offset_eV": 0.77, "work_of_separation_J_per_m2": 0.41, "shortest_distance_across_A": 2.24, "interface_dipole_eV": -0.06, "alignment": "straddling (type I), with the lower conduction edge in InGaAs₂ and the higher valence edge in InGaAs₂"}, "standard_errors": {"work_of_separation_J_per_m2": 0.01, "valence_offset_eV": 0.02, "conduction_offset_eV": 0.02, "interface_dipole_eV": 0.14, "shortest_distance_across_A": 0.14}, "definitions": {"valence_offset_eV": "The film's valence edge less the substrate's.", "conduction_offset_eV": "The film's conduction edge less the substrate's.", "work_of_separation_J_per_m2": "The energy to part the interface into two relaxed slabs, with the film still strained.", "shortest_distance_across_A": "The shortest distance between an atom of the substrate and one of the film.", "interface_dipole_eV": "How far joining raises the film's levels against the substrate's, from where a common vacuum level puts them.", "standard_errors": "Rough allowances for tied endings, a field in a slab, charge in r²SCAN's bands or a semimetal's gap on the k-mesh. They aren't statistical, and leave out the method's own error."}, "search": ["the learned potential PET-MAD, with D3's dispersion, relaxed 64 placings of 4 pairs of endings, and has a work of separation of 0.34 J/m² for this one", "InGaAs₂ ends, before relaxing and in one cell of its face, in InAs, GaAs at 2.1 Å", "MgWO₄ ends, before relaxing and in one cell of its face, in MgWO₂, O₂ at 0.8 Å, O₂ at 2.0 Å, MgWO₂ at 2.7 Å", "InGaAs₂'s indices are on its ordered cell's axes, and its (100) is the (110) face of its parent zincblende"], "other_endings": ["in the same DFT with InGaAs₂ ending in GaAs, InAs at 2.1 Å, which ranks 0.02 J/m² behind: valence offset −3.52 eV, conduction offset +0.74 eV, dipole −0.34 eV and work of separation 0.38 J/m², with a bare ionisation energy of 5.18 eV for InGaAs₂ and O–Ga nearest across (its joined cell's furthest atom, of O, moved 0.90 Å)", "in the same DFT with InGaAs₂ ending in GaAs, InAs at 2.1 Å and MgWO₄ ending in O, O at 1.1 Å, MgWO₂ at 1.8 Å, MgWO₂ at 2.8 Å (the cut goes through a plane of O₂, and leaves it partly filled, with O), which ranks 0.15 J/m² behind: valence offset −4.28 eV, conduction offset −0.03 eV, dipole +0.10 eV and work of separation 0.39 J/m², with a bare ionisation energy of 5.18 eV for InGaAs₂, a bare ionisation energy of 9.56 eV for MgWO₄ and O–Ga nearest across (its joined cell's furthest atom, of Ga, moved 0.66 Å)", "another pair of endings ties with the first, in this ranking or in the potential's alone, so its values could have come first"], "bonding": "shortest distance across 2.24 Å (O–In, the film's atom first); contacts within 1.17 times their covalent radii and 0.7 Å of both atoms' shortest: O–In 2.7 per nm² at 2.24–2.32 Å, W–As 1.4 per nm² at 2.69 Å, Mg–As 1.4 per nm² at 2.95 Å", "structure": {"cell_A": [[4.129, 5.929, 0.0], [-8.257, 5.929, 0.0], [0.0, 0.0, 60.48]], "symbols": "Ga As In As Ga As In As Ga As In As Ga As In As Ga As In As Ga As In As Ga As In As Ga As In As Ga As In As Ga As In As Ga As In As Ga As In As Ga As In As Ga As In As Ga As In As Ga As In As Ga As In As Ga As In As O O Mg W O O O O W Mg O O O O Mg W O O O O W Mg O O O O Mg W O O O O W Mg O O O O Mg W O O O O W Mg O O O O Mg W O O O O W Mg O O O O Mg W O O O O W Mg O O O O Mg W O O O O W Mg O O O O Mg W O O O O W Mg O O O O Mg W O O O O W Mg O O O O Mg W O O O O W Mg O O O O Mg W O O O O W Mg O O O O Mg W O O O O W Mg O O", "substrate_atoms": 72, "positions_from_the_learned_potential_A": [[-2.07, 8.5, 7.79], [-4.13, 7.4, 7.02], [-4.13, 5.96, 9.25], [-2.07, 10.27, 9.45], [-2.06, 8.87, 11.49], [-4.13, 7.49, 11.43], [-4.13, 5.93, 13.53], [-2.06, 10.26, 13.53], [-2.06, 8.89, 15.59], [-4.13, 7.53, 15.59], [-4.13, 5.93, 17.66], [-2.06, 10.26, 17.66], [-2.06, 8.89, 19.72], [-4.13, 7.53, 19.72], [-4.13, 5.93, 21.78], [-2.06, 10.26, 21.78], [-2.06, 8.89, 23.85], [-4.13, 7.53, 23.85], [-4.11, 5.97, 25.94], [-2.05, 10.28, 25.91], [-2.01, 9.0, 28.03], [-4.11, 7.65, 27.99], [-4.05, 5.69, 29.64], [-1.94, 10.14, 30.22], [-6.2, 8.5, 7.79], [-0.0, 1.47, 7.02], [0.0, 0.03, 9.25], [2.06, 4.35, 9.45], [-6.19, 8.87, 11.49], [0.0, 1.56, 11.43], [0.0, 0.0, 13.53], [2.06, 4.33, 13.53], [2.06, 2.96, 15.59], [0.0, 1.6, 15.59], [0.0, 0.0, 17.66], [2.06, 4.33, 17.66], [2.06, 2.96, 19.72], [0.0, 1.6, 19.72], [0.0, 0.0, 21.78], [2.06, 4.33, 21.78], [2.06, 2.96, 23.85], [0.0, 1.6, 23.85], [4.11, 5.91, 25.92], [2.04, 4.31, 25.89], [1.96, 2.91, 27.93], [-0.03, 1.53, 28.03], [-4.08, 11.52, 29.88], [1.96, 4.38, 29.83], [-2.07, 2.57, 7.79], [-0.0, 7.4, 7.02], [0.0, 5.96, 9.25], [-2.07, 4.35, 9.45], [-2.06, 2.94, 11.49], [0.0, 7.49, 11.43], [-0.0, 5.93, 13.53], [-2.06, 4.33, 13.53], [-2.06, 2.96, 15.59], [0.0, 7.53, 15.59], [-0.0, 5.93, 17.66], [-2.06, 4.33, 17.66], [-2.06, 2.96, 19.72], [0.0, 7.53, 19.72], [-0.0, 5.93, 21.78], [-2.06, 4.33, 21.78], [-2.06, 2.96, 23.85], [0.0, 7.53, 23.85], [-0.02, 5.92, 25.91], [-2.08, 4.31, 25.9], [-2.06, 2.95, 27.98], [-0.03, 7.56, 27.94], [-0.27, 5.81, 29.83], [-2.12, 4.03, 30.12], [-3.07, 10.97, 53.38], [-4.96, 7.34, 53.46], [-4.04, 9.18, 52.8], [-5.87, 6.01, 52.65], [-4.71, 4.75, 52.24], [-1.7, 6.73, 52.17], [-6.43, 6.77, 51.12], [-3.0, 8.83, 51.1], [-2.19, 7.18, 50.55], [-4.18, 4.21, 50.4], [-3.72, 6.28, 50.25], [-0.36, 8.13, 50.23], [-5.22, 8.9, 49.52], [-5.98, 4.8, 49.44], [-5.45, 6.87, 49.27], [-3.4, 9.87, 49.19], [-2.63, 8.22, 48.7], [-3.27, 4.22, 48.54], [-3.92, 10.41, 47.57], [-4.6, 6.42, 47.44], [-3.83, 4.76, 46.93], [-1.75, 7.75, 46.87], [-5.36, 3.85, 46.69], [-2.0, 5.72, 46.65], [-6.86, 6.5, 45.9], [-3.5, 8.38, 45.86], [-2.97, 10.41, 45.68], [-5.02, 7.47, 45.61], [-4.26, 5.8, 45.1], [-0.81, 7.75, 44.97], [-5.57, 8.0, 43.99], [-2.12, 9.94, 43.86], [-1.35, 8.28, 43.35], [-3.4, 5.33, 43.29], [-2.88, 7.37, 43.1], [-3.65, 3.31, 43.07], [-4.38, 10.02, 42.31], [-5.15, 5.97, 42.28], [-4.62, 8.0, 42.09], [-6.68, 5.06, 42.03], [-1.78, 9.32, 41.52], [-2.46, 5.34, 41.39], [-7.22, 5.58, 40.41], [-3.77, 7.53, 40.28], [-3.0, 5.87, 39.77], [-0.93, 8.85, 39.71], [-4.53, 4.96, 39.52], [-1.17, 6.83, 39.49], [-6.03, 7.61, 38.73], [-2.67, 9.49, 38.7], [-6.28, 5.59, 38.51], [-4.2, 8.57, 38.45], [-3.43, 6.91, 37.94], [0.02, 8.86, 37.81], [-4.73, 9.1, 36.81], [-5.39, 5.14, 36.68], [-4.63, 3.46, 36.2], [-2.57, 6.45, 36.16], [-2.04, 8.5, 35.95], [-2.8, 4.41, 35.93], [-3.52, 11.17, 35.16], [-4.23, 7.07, 35.03], [-3.74, 9.15, 34.94], [-5.8, 6.18, 34.86], [-5.03, 4.5, 34.32], [-1.61, 6.37, 34.25], [-6.29, 6.59, 33.23], [-2.79, 8.69, 33.13], [-2.26, 7.07, 32.74], [-4.13, 4.23, 32.58], [-3.63, 6.11, 32.04], [-0.95, 7.17, 31.55], [1.06, 8.0, 53.38], [-0.84, 4.38, 53.46], [0.09, 6.22, 52.8], [-1.74, 3.05, 52.65], [-0.58, 1.79, 52.24], [2.43, 3.77, 52.17], [-2.3, 3.8, 51.12], [1.13, 5.87, 51.1], [1.93, 4.22, 50.55], [-0.05, 1.25, 50.4], [0.41, 3.31, 50.25], [-4.49, 11.09, 50.23], [-1.09, 5.94, 49.52], [-1.85, 1.83, 49.44], [-1.32, 3.91, 49.27], [0.73, 6.9, 49.19], [1.49, 5.25, 48.7], [0.85, 1.25, 48.54], [0.21, 7.44, 47.57], [-0.47, 3.46, 47.44], [0.3, 1.8, 46.93], [2.38, 4.78, 46.87], [-1.23, 0.89, 46.69], [-6.12, 8.69, 46.65], [-2.73, 3.54, 45.9], [0.63, 5.42, 45.86], [1.16, 7.45, 45.68], [-0.9, 4.5, 45.61], [-0.13, 2.84, 45.1], [3.32, 4.79, 44.97], [-1.44, 5.03, 43.99], [2.01, 6.98, 43.86], [2.78, 5.31, 43.35], [0.72, 2.37, 43.29], [1.25, 4.4, 43.1], [-7.78, 6.28, 43.07], [-0.25, 7.06, 42.31], [-1.02, 3.0, 42.28], [-0.49, 5.04, 42.09], [-2.55, 2.09, 42.03], [2.35, 6.36, 41.52], [-6.59, 8.3, 41.39], [-3.09, 2.62, 40.41], [0.36, 4.57, 40.28], [1.13, 2.9, 39.77], [3.2, 5.89, 39.71], [-0.4, 1.99, 39.52], [-5.3, 9.79, 39.49], [-1.9, 4.65, 38.73], [1.46, 6.52, 38.7], [-2.15, 2.62, 38.51], [-0.07, 5.61, 38.45], [0.7, 3.95, 37.94], [-4.11, 11.82, 37.81], [-0.61, 6.15, 36.83], [-1.28, 2.15, 36.7], [-0.51, 0.49, 36.19], [1.58, 3.49, 36.15], [2.1, 5.51, 35.93], [-6.91, 7.43, 35.84], [0.55, 8.16, 35.15], [-0.15, 4.07, 35.1], [0.32, 6.14, 35.0], [-1.72, 3.22, 34.87], [-0.98, 1.55, 34.36], [-5.48, 9.54, 33.97], [-2.34, 3.71, 33.29], [0.96, 5.64, 33.14], [1.99, 4.36, 32.54], [0.14, 1.26, 32.79], [0.8, 3.03, 32.23], [3.44, 5.6, 31.98]], "relaxed_positions_A": [[-2.07, 8.5, 7.79], [-4.13, 7.4, 7.02], [-4.13, 5.96, 9.25], [-2.07, 10.27, 9.45], [-2.06, 8.87, 11.49], [-4.13, 7.49, 11.43], [-4.13, 5.93, 13.53], [-2.06, 10.26, 13.53], [-2.06, 8.89, 15.59], [-4.13, 7.53, 15.59], [-4.13, 5.93, 17.66], [-2.06, 10.26, 17.66], [-2.06, 8.89, 19.72], [-4.13, 7.53, 19.72], [-4.13, 5.93, 21.78], [-2.06, 10.26, 21.78], [-2.06, 8.89, 23.85], [-4.13, 7.53, 23.85], [-4.1, 5.97, 25.93], [-2.04, 10.28, 25.91], [-1.96, 8.98, 28.02], [-4.08, 7.65, 27.98], [-4.01, 5.69, 29.63], [-1.9, 10.12, 30.22], [-6.2, 8.5, 7.79], [-0.0, 1.47, 7.02], [0.0, 0.03, 9.25], [2.06, 4.35, 9.45], [-6.19, 8.87, 11.49], [0.0, 1.56, 11.43], [0.0, 0.0, 13.53], [2.06, 4.33, 13.53], [2.06, 2.96, 15.59], [0.0, 1.6, 15.59], [0.0, 0.0, 17.66], [2.06, 4.33, 17.66], [2.06, 2.96, 19.72], [0.0, 1.6, 19.72], [0.0, 0.0, 21.78], [2.06, 4.33, 21.78], [2.06, 2.96, 23.85], [0.0, 1.6, 23.85], [4.13, 5.91, 25.92], [2.06, 4.3, 25.9], [1.97, 2.87, 27.92], [-0.02, 1.5, 28.05], [-4.06, 11.48, 29.9], [1.99, 4.32, 29.85], [-2.07, 2.57, 7.79], [-0.0, 7.4, 7.02], [0.0, 5.96, 9.25], [-2.07, 4.35, 9.45], [-2.06, 2.94, 11.49], [0.0, 7.49, 11.43], [0.0, 5.93, 13.53], [-2.06, 4.33, 13.53], [-2.06, 2.96, 15.59], [0.0, 7.53, 15.59], [0.0, 5.93, 17.66], [-2.06, 4.33, 17.66], [-2.06, 2.96, 19.72], [0.0, 7.53, 19.72], [0.0, 5.93, 21.78], [-2.06, 4.33, 21.78], [-2.06, 2.96, 23.85], [0.0, 7.53, 23.85], [-0.0, 5.91, 25.9], [-2.07, 4.31, 25.9], [-2.03, 2.95, 27.96], [0.01, 7.53, 27.95], [-0.22, 5.8, 29.86], [-2.08, 4.02, 30.11], [-3.08, 11.03, 53.33], [-4.97, 7.4, 53.41], [-4.05, 9.24, 52.76], [-5.87, 6.07, 52.6], [-4.72, 4.81, 52.19], [-1.71, 6.79, 52.13], [-6.43, 6.82, 51.07], [-3.01, 8.89, 51.05], [-2.2, 7.24, 50.5], [-4.18, 4.27, 50.36], [-3.72, 6.34, 50.21], [-0.36, 8.19, 50.19], [-5.23, 8.96, 49.47], [-5.98, 4.86, 49.39], [-5.45, 6.93, 49.22], [-3.41, 9.93, 49.15], [-2.64, 8.27, 48.65], [-3.28, 4.27, 48.49], [-3.92, 10.47, 47.52], [-4.6, 6.48, 47.4], [-3.83, 4.82, 46.89], [-1.76, 7.8, 46.82], [-5.36, 3.91, 46.64], [-2.0, 5.78, 46.6], [-6.86, 6.56, 45.85], [-3.5, 8.44, 45.81], [-2.98, 10.47, 45.63], [-5.03, 7.53, 45.57], [-4.26, 5.86, 45.05], [-0.81, 7.81, 44.93], [-5.58, 8.05, 43.94], [-2.13, 10.0, 43.82], [-1.36, 8.34, 43.31], [-3.41, 5.39, 43.24], [-2.89, 7.43, 43.06], [-3.65, 3.37, 43.02], [-4.39, 10.08, 42.27], [-5.15, 6.03, 42.23], [-4.63, 8.06, 42.05], [-6.68, 5.11, 41.98], [-1.79, 9.38, 41.47], [-2.47, 5.4, 41.35], [-7.23, 5.64, 40.36], [-3.78, 7.59, 40.24], [-3.01, 5.92, 39.72], [-0.93, 8.91, 39.66], [-4.54, 5.01, 39.48], [-1.18, 6.89, 39.44], [-6.04, 7.67, 38.69], [-2.68, 9.54, 38.65], [-6.28, 5.65, 38.47], [-4.21, 8.63, 38.4], [-3.44, 6.97, 37.89], [0.01, 8.91, 37.77], [-4.73, 9.16, 36.78], [-5.4, 5.2, 36.64], [-4.65, 3.52, 36.15], [-2.59, 6.51, 36.1], [-2.07, 8.56, 35.9], [-2.81, 4.47, 35.9], [-3.54, 11.22, 35.11], [-4.26, 7.13, 34.99], [-3.77, 9.21, 34.85], [-5.82, 6.24, 34.8], [-5.06, 4.55, 34.28], [-1.63, 6.44, 34.22], [-6.33, 6.67, 33.18], [-2.85, 8.74, 33.07], [-2.29, 7.11, 32.71], [-4.17, 4.25, 32.51], [-3.64, 6.12, 32.0], [-0.97, 7.22, 31.53], [1.05, 8.06, 53.33], [-0.84, 4.43, 53.41], [0.08, 6.28, 52.76], [-1.74, 3.1, 52.6], [-0.59, 1.85, 52.19], [2.42, 3.82, 52.13], [-2.3, 3.86, 51.07], [1.12, 5.92, 51.05], [1.93, 4.28, 50.5], [-0.05, 1.3, 50.36], [0.41, 3.37, 50.21], [-4.49, 11.15, 50.19], [-1.1, 6.0, 49.47], [-1.85, 1.89, 49.39], [-1.32, 3.97, 49.22], [0.72, 6.96, 49.15], [1.49, 5.31, 48.65], [0.85, 1.31, 48.49], [0.21, 7.5, 47.52], [-0.47, 3.52, 47.4], [0.3, 1.85, 46.89], [2.37, 4.84, 46.82], [-1.23, 0.94, 46.64], [-6.13, 8.75, 46.6], [-2.73, 3.6, 45.85], [0.63, 5.47, 45.81], [1.15, 7.51, 45.63], [-0.9, 4.56, 45.57], [-0.13, 2.9, 45.05], [3.32, 4.84, 44.93], [-1.45, 5.09, 43.94], [2.0, 7.04, 43.82], [2.77, 5.37, 43.31], [0.72, 2.43, 43.24], [1.24, 4.46, 43.06], [-7.78, 6.33, 43.02], [-0.26, 7.12, 42.27], [-1.02, 3.06, 42.23], [-0.5, 5.09, 42.05], [-2.55, 2.15, 41.98], [2.34, 6.42, 41.47], [-6.59, 8.36, 41.35], [-3.1, 2.68, 40.36], [0.35, 4.62, 40.24], [1.12, 2.96, 39.72], [3.19, 5.95, 39.66], [-0.41, 2.05, 39.48], [-5.31, 9.85, 39.44], [-1.91, 4.7, 38.69], [1.45, 6.58, 38.65], [-2.15, 2.68, 38.47], [-0.08, 5.67, 38.4], [0.69, 4.0, 37.89], [-4.12, 11.88, 37.77], [-0.62, 6.2, 36.79], [-1.28, 2.21, 36.67], [-0.52, 0.56, 36.14], [1.58, 3.56, 36.03], [2.08, 5.59, 35.9], [-6.92, 7.48, 35.81], [0.53, 8.22, 35.11], [-0.17, 4.14, 35.06], [0.3, 6.2, 34.92], [-1.73, 3.28, 34.83], [-1.0, 1.6, 34.33], [-5.56, 9.6, 34.01], [-2.37, 3.78, 33.26], [0.94, 5.74, 33.08], [1.96, 4.42, 32.54], [0.09, 1.33, 32.72], [0.73, 3.12, 32.25], [3.44, 5.6, 32.01]], "largest_force_eV_per_A": 0.041}, "notes_on_the_results": {"warnings": ["The joined cell has rearranged, moving an atom of O in MgWO₄ by 1.2 Å, and another search could end elsewhere.", "The crystals have begun to react or mix, and the values include that. These atoms have lost at least half of their shortest bonds to their own crystal, and are bonded to the other: 1 O of MgWO₄ (from Mg to In)."]}, "run_times": ["structure search with the learned potential PET-MAD and D3 (216 atoms): 651 s on 16 vCPUs (AMD EPYC).", "r²SCAN+rVV10 potentials and edges of a bulk crystal in our DFT code, 2 runs (4 to 12 atoms): 5 to 6 s each on 16 vCPUs (AMD EPYC).", "HSE06 band edges of a bulk crystal in our DFT code, 2 runs (4 to 12 atoms): 7 to 13 s each on 16 vCPUs (AMD EPYC).", "r²SCAN+rVV10 relaxation of a slab in our DFT code, 7 runs (72 to 216 atoms): 89 to 1,448 s each on 16 vCPUs (AMD EPYC, Intel Xeon).", "r²SCAN+rVV10 single point of a slab in our DFT code, 7 runs (72 to 216 atoms): 68 to 814 s each on 16 vCPUs (AMD EPYC, Intel Xeon)."]}